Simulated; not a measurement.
{"material": "Pnma LaYO₃(001) on P4₂/nmc HfO₂(100)", "family": "junctions of semiconductors and insulators", "design": {"substrate": "HfO2 P4_2/nmc", "film": "LaYO3", "fit": 1}, "method": "One abrupt interface between two stoichiometric slabs in vacuum, at 0 K, with the film strained to the substrate. Indices are on the axes of each space group's standard setting. Each crystal was relaxed beforehand in r²SCAN+rVV10 in VASP. The learned potential PET-MAD ranked its faces and endings, and with D3 chose the arrangement, and but for magnetic metals and some other magnets set the film's thinning and inner displacements and each slab's far face, which DFT holds as they are. r²SCAN+rVV10 in our DFT code (PAW, 480 eV, dipole correction) relaxed up to 6 Å on each side of the interface, and the same atoms of each slab alone, for up to three pairs of endings. The values are those of the pair with the highest work of separation less the cost of its two cuts, which is the potential's less what the bare slabs gain in DFT. Band edges are those of the unstrained bulk crystals in HSE06, plus any spin–orbit shift from r²SCAN in VASP, lined up by the atoms' potentials in each slab's middle, and followed to the interface along any field there.", "check_against_measurements": {"summary": "The valence offsets were compared with published measurements on 103 pairs, whatever face was measured, and the conduction offsets on 40, many of them derived from measured gaps. They were 0.91 and 0.93 eV off (root mean square). Half of the valence offsets were within 0.38 eV, but 19 missed by over 1 eV, and the worst by 3.9 eV. Sorted afterwards, those with a face that is said to be made neutral by a partly filled plane, or with a warning of a field, did no better than predicting no change, and those with a gap of over 6 eV were about 1.2 eV off. The work and the dipole are unchecked. About a fifth of the library was added after this comparison: most of its magnets, ordered alloys and semimetals, every crystal of over 24 atoms, and those with Pr, Nd or a noble gas.", "properties": {"valence offset": {"bar": "missed, with a mean error in a change of 0.92 eV, against a bar of 0.35 and 1.76 for predicting no change", "least_change_taken_as_resolved": "0.95 eV"}, "conduction offset": {"bar": "missed, with a mean error in a change of 0.70 eV, against a bar of 0.35 and 1.42 for predicting no change", "least_change_taken_as_resolved": "0.95 eV"}}}, "warnings": ["Nothing tests how far the two crystals would react in time, or whether this interface could be grown. Other faces, endings or oxygen contents can give very different values."], "caution": "Some of these results are doubtful; see the notes after them.", "substrate": {"formula": "HfO2", "space_group": "P4_2/nmc", "lattice_lengths_A": [3.564, 3.564, 5.152], "face": "(100)", "cells_in_the_ending": 1, "outer_planes_before_relaxing": "HfO₂, HfO₂ at 1.8 Å", "on_the_relaxed_bare_face": "each element's outermost atom lies at a depth of 0.0 Å for O and 0.3 Å for Hf", "hse06_gap_eV": 6.3, "r2scan_rvv10_gap_without_spin_orbit_coupling_eV": 5.16, "spin_orbit_coupling_included": true, "bare_ionisation_energy_eV": 7.18, "bare_electron_affinity_eV": 0.88}, "film": {"formula": "LaYO3", "space_group": "Pnma", "lattice_lengths_A": [6.075, 8.487, 5.868], "face": "(001)", "cells_in_the_ending": 1, "outer_planes_before_relaxing": "O₂, O at 0.4 Å, La₂Y₂ at 1.1 Å, O at 1.9 Å", "on_the_relaxed_bare_face": "each element's outermost atom lies at a depth of 0.0 Å for O, 0.6 Å for La and 0.9 Å for Y", "note": "The lattice lengths are the unstrained crystal's, and the bare levels the strained film's.", "hse06_gap_eV": 6.36, "r2scan_rvv10_gap_without_spin_orbit_coupling_eV": 4.99, "spin_orbit_coupling_included": true, "bare_ionisation_energy_eV": 5.67, "bare_electron_affinity_eV": -0.69}, "fit": "1 cell of LaYO₃(001) on 3 of HfO₂(100), with [100] along [011], in 55.1 Å² and 169 atoms; the film is strained by +4.5% and +2.3% in the plane and −2.8% along its normal", "values": {"valence_offset_eV": -0.05, "conduction_offset_eV": -0.0, "work_of_separation_J_per_m2": 2.59, "shortest_distance_across_A": 2.02, "interface_dipole_eV": -1.57, "alignment": "between types I and II, as the two conduction edges are nearly level"}, "standard_errors": {}, "definitions": {"valence_offset_eV": "The film's valence edge less the substrate's.", "conduction_offset_eV": "The film's conduction edge less the substrate's.", "work_of_separation_J_per_m2": "The energy to part the interface into two relaxed slabs, with the film still strained.", "shortest_distance_across_A": "The shortest distance between an atom of the substrate and one of the film.", "interface_dipole_eV": "How far joining raises the film's levels against the substrate's, from where a common vacuum level puts them."}, "search": ["the learned potential PET-MAD, with D3's dispersion, relaxed 32 placings, and has a work of separation of 2.64 J/m² for this one", "HfO₂ ends, before relaxing and in one cell of its face, in HfO₂, HfO₂ at 1.8 Å", "LaYO₃ ends, before relaxing and in one cell of its face, in O₂, O at 0.4 Å, La₂Y₂ at 1.1 Å, O at 1.9 Å"], "other_endings": [], "bonding": "shortest distance across 2.02 Å (O–Hf, the film's atom first); contacts within 1.17 times their covalent radii and 0.7 Å of both atoms' shortest: O–Hf 5.4 per nm² at 2.02–2.08 Å, Y–O 3.6 per nm² at 2.34–2.36 Å, La–O 5.4 per nm² at 2.52–2.70 Å", "structure": {"cell_A": [[3.564, 5.152, 0.0], [-7.128, 5.152, 0.0], [0.0, 0.0, 51.84]], "symbols": "Hf O O Hf O O Hf O O Hf O O Hf O O Hf O O Hf O O Hf O O Hf O O Hf O O Hf O O Hf O O Hf O O Hf O O Hf O O Hf O O Hf O O Hf O O Hf O O Hf O O Hf O O Hf O O Hf O O Hf O O Hf O O Hf O O Hf O O Hf O O Hf O O Hf O O Hf O O Hf O O Hf O O O O O La Y Y La O O O O O O La Y Y La O O O O O O La Y Y La O O O O O O La Y Y La O O O O O O La Y Y La O O O O O O La Y Y La O O O O O O La Y Y La O O O", "substrate_atoms": 99, "positions_from_the_learned_potential_A": [[-3.56, 7.2, 7.06], [-1.78, 6.06, 6.72], [-1.78, 8.49, 6.79], [-1.78, 4.68, 8.33], [-3.56, 5.85, 8.57], [-3.57, 8.47, 8.62], [-3.56, 7.67, 10.55], [-1.78, 6.72, 10.54], [-5.35, 4.14, 10.39], [-1.78, 5.15, 12.23], [-3.56, 6.19, 12.23], [-3.56, 8.77, 12.23], [-3.56, 7.73, 14.01], [-1.78, 6.69, 14.01], [-5.35, 4.11, 14.01], [-1.78, 5.15, 15.79], [-3.56, 6.19, 15.79], [-3.56, 8.77, 15.79], [-3.56, 7.73, 17.57], [-1.78, 6.69, 17.57], [-5.35, 4.11, 17.57], [-1.78, 5.15, 19.35], [-3.56, 6.19, 19.35], [-3.56, 8.77, 19.35], [-3.57, 7.69, 21.06], [-1.79, 6.73, 21.06], [-5.33, 4.13, 21.19], [-1.8, 4.86, 23.16], [-3.55, 6.04, 22.99], [-3.65, 8.67, 22.91], [-3.54, 7.5, 24.56], [-1.83, 6.29, 24.91], [-1.74, 8.76, 24.67], [-0.0, 2.05, 7.06], [-5.35, 6.06, 6.72], [1.78, 3.34, 6.79], [-5.35, 4.68, 8.33], [0.0, 0.69, 8.57], [-0.0, 3.31, 8.62], [0.0, 2.52, 10.55], [-5.35, 6.72, 10.54], [1.78, 4.14, 10.39], [-5.35, 5.15, 12.23], [0.0, 1.04, 12.23], [0.0, 3.61, 12.23], [0.0, 2.58, 14.01], [-5.35, 6.69, 14.01], [1.78, 4.11, 14.01], [-5.35, 5.15, 15.79], [0.0, 1.04, 15.79], [0.0, 3.61, 15.79], [0.0, 2.58, 17.57], [-5.35, 6.69, 17.57], [1.78, 4.11, 17.57], [-5.35, 5.15, 19.35], [0.0, 1.04, 19.35], [0.0, 3.61, 19.35], [0.0, 2.55, 21.08], [-5.34, 6.71, 21.08], [1.75, 4.12, 21.13], [-5.31, 4.91, 23.11], [0.07, 0.88, 23.0], [-0.02, 3.5, 22.93], [0.01, 2.27, 24.59], [-5.3, 6.29, 24.92], [1.66, 3.73, 24.8], [-0.0, 7.2, 7.06], [1.78, 6.06, 6.72], [-1.78, 3.34, 6.79], [1.78, 4.68, 8.33], [0.0, 5.85, 8.57], [-3.57, 3.31, 8.62], [0.0, 7.67, 10.55], [-1.78, 1.57, 10.54], [-1.78, 4.14, 10.39], [1.78, 5.15, 12.23], [-0.0, 6.19, 12.23], [-3.56, 3.61, 12.23], [-3.56, 2.58, 14.01], [-1.78, 1.54, 14.01], [-1.78, 4.11, 14.01], [1.78, 5.15, 15.79], [-0.0, 6.19, 15.79], [-3.56, 3.61, 15.79], [-3.56, 2.58, 17.57], [-1.78, 1.54, 17.57], [-1.78, 4.11, 17.57], [1.78, 5.15, 19.35], [-0.0, 6.19, 19.35], [-3.56, 3.61, 19.35], [-0.0, 7.69, 21.07], [-1.78, 1.53, 21.18], [-1.77, 4.14, 21.16], [1.77, 4.92, 23.06], [-0.07, 6.03, 22.97], [-3.47, 3.49, 22.92], [-0.01, 7.4, 24.54], [1.8, 6.25, 24.7], [-1.75, 3.65, 24.85], [-4.17, 8.19, 45.12], [-0.21, 5.37, 45.07], [-3.15, 5.45, 44.5], [2.0, 5.08, 44.49], [-1.59, 3.85, 44.27], [-5.16, 6.42, 44.28], [-1.82, 7.37, 44.55], [-0.2, 2.0, 44.06], [-5.8, 4.31, 43.35], [-3.36, 2.56, 43.31], [-4.5, 6.91, 42.35], [-1.38, 4.61, 42.32], [1.64, 4.64, 42.3], [-3.74, 4.63, 41.73], [0.05, 6.23, 41.57], [-3.49, 8.79, 41.55], [0.27, 2.66, 41.37], [-1.54, 7.77, 40.84], [-6.53, 5.56, 40.45], [-1.91, 2.18, 40.41], [-4.75, 8.13, 39.78], [-0.13, 4.77, 39.81], [-3.31, 5.22, 39.43], [2.02, 5.18, 38.83], [-1.74, 3.62, 38.69], [-5.3, 6.2, 38.69], [-1.94, 7.22, 38.55], [-0.17, 2.03, 37.94], [-5.86, 4.27, 37.6], [-3.35, 2.49, 37.56], [-4.07, 6.84, 36.93], [-1.56, 5.06, 36.96], [1.61, 4.6, 36.58], [-3.72, 4.65, 35.98], [0.04, 6.2, 35.84], [-3.52, 8.78, 35.84], [0.24, 2.6, 35.7], [-1.53, 7.8, 35.09], [-6.53, 5.56, 34.75], [-1.91, 2.18, 34.71], [-4.75, 8.13, 34.08], [-0.13, 4.77, 34.11], [-3.31, 5.22, 33.73], [2.02, 5.18, 33.13], [-1.74, 3.62, 32.99], [-5.3, 6.2, 32.99], [-1.94, 7.22, 32.85], [-0.17, 2.03, 32.24], [-5.86, 4.27, 31.9], [-3.35, 2.49, 31.86], [-4.02, 6.82, 31.26], [-1.5, 5.01, 31.23], [1.6, 4.68, 30.91], [-3.68, 4.55, 30.29], [0.11, 6.18, 30.15], [-3.62, 8.79, 30.13], [0.1, 2.56, 29.97], [-1.57, 7.79, 29.59], [-6.7, 5.39, 28.74], [-2.09, 2.61, 29.18], [1.96, 2.92, 28.65], [-0.22, 4.98, 28.16], [-3.37, 5.19, 27.91], [1.91, 4.9, 26.95], [-1.83, 3.61, 27.2], [-5.27, 6.35, 27.27], [-1.78, 7.04, 27.46], [-0.14, 2.14, 26.65], [-3.71, 7.91, 26.53], [0.26, 7.3, 26.55]], "relaxed_positions_A": [[-3.56, 7.2, 7.06], [-1.78, 6.06, 6.72], [-1.78, 8.49, 6.79], [-1.78, 4.68, 8.33], [-3.56, 5.85, 8.57], [-3.57, 8.47, 8.62], [-3.56, 7.67, 10.55], [-1.78, 6.72, 10.54], [-5.35, 4.14, 10.39], [-1.78, 5.15, 12.23], [-3.56, 6.19, 12.23], [-3.56, 8.77, 12.23], [-3.56, 7.73, 14.01], [-1.78, 6.69, 14.01], [-5.35, 4.11, 14.01], [-1.78, 5.15, 15.79], [-3.56, 6.19, 15.79], [-3.56, 8.77, 15.79], [-3.56, 7.73, 17.57], [-1.78, 6.69, 17.57], [-5.35, 4.11, 17.57], [-1.78, 5.15, 19.35], [-3.56, 6.19, 19.35], [-3.56, 8.77, 19.35], [-3.57, 7.69, 21.07], [-1.78, 6.74, 21.05], [-5.33, 4.13, 21.19], [-1.79, 4.86, 23.16], [-3.55, 6.05, 22.96], [-3.65, 8.68, 22.92], [-3.54, 7.5, 24.55], [-1.83, 6.28, 24.9], [-1.74, 8.76, 24.68], [-0.0, 2.05, 7.06], [-5.35, 6.06, 6.72], [1.78, 3.34, 6.79], [-5.35, 4.68, 8.33], [0.0, 0.69, 8.57], [-0.0, 3.31, 8.62], [0.0, 2.52, 10.55], [-5.35, 6.72, 10.54], [1.78, 4.14, 10.39], [-5.35, 5.15, 12.23], [0.0, 1.04, 12.23], [0.0, 3.61, 12.23], [0.0, 2.58, 14.01], [-5.35, 6.69, 14.01], [1.78, 4.11, 14.01], [-5.35, 5.15, 15.79], [0.0, 1.04, 15.79], [0.0, 3.61, 15.79], [0.0, 2.58, 17.57], [-5.35, 6.69, 17.57], [1.78, 4.11, 17.57], [-5.35, 5.15, 19.35], [0.0, 1.04, 19.35], [0.0, 3.61, 19.35], [0.0, 2.55, 21.08], [-5.34, 6.71, 21.07], [1.75, 4.12, 21.13], [-5.31, 4.91, 23.11], [0.08, 0.88, 22.97], [-0.03, 3.5, 22.93], [0.01, 2.26, 24.58], [-5.3, 6.29, 24.91], [1.66, 3.72, 24.8], [-0.0, 7.2, 7.06], [1.78, 6.06, 6.72], [-1.78, 3.34, 6.79], [1.78, 4.68, 8.33], [0.0, 5.85, 8.57], [-3.57, 3.31, 8.62], [0.0, 7.67, 10.55], [-1.78, 1.57, 10.54], [-1.78, 4.14, 10.39], [1.78, 5.15, 12.23], [0.0, 6.19, 12.23], [-3.56, 3.61, 12.23], [-3.56, 2.58, 14.01], [-1.78, 1.54, 14.01], [-1.78, 4.11, 14.01], [1.78, 5.15, 15.79], [0.0, 6.19, 15.79], [-3.56, 3.61, 15.79], [-3.56, 2.58, 17.57], [-1.78, 1.54, 17.57], [-1.78, 4.11, 17.57], [1.78, 5.15, 19.35], [0.0, 6.19, 19.35], [-3.56, 3.61, 19.35], [0.0, 7.69, 21.07], [-1.78, 1.54, 21.16], [-1.77, 4.15, 21.16], [1.77, 4.92, 23.06], [-0.07, 6.03, 22.95], [-3.47, 3.5, 22.92], [-0.01, 7.39, 24.53], [1.8, 6.26, 24.67], [-1.74, 3.65, 24.86], [-4.17, 8.19, 45.12], [-0.21, 5.36, 45.07], [-3.15, 5.44, 44.5], [2.0, 5.07, 44.49], [-1.59, 3.84, 44.27], [-5.16, 6.41, 44.29], [-1.83, 7.37, 44.55], [-0.21, 1.99, 44.06], [-5.8, 4.3, 43.35], [-3.37, 2.56, 43.32], [-4.51, 6.9, 42.35], [-1.38, 4.61, 42.33], [1.64, 4.64, 42.3], [-3.74, 4.63, 41.74], [0.05, 6.22, 41.57], [-3.5, 8.78, 41.56], [0.27, 2.65, 41.38], [-1.54, 7.76, 40.85], [-6.53, 5.55, 40.45], [-1.91, 2.18, 40.42], [-4.75, 8.13, 39.78], [-0.13, 4.76, 39.81], [-3.31, 5.21, 39.43], [2.02, 5.17, 38.83], [-1.74, 3.62, 38.69], [-5.31, 6.19, 38.69], [-1.94, 7.22, 38.55], [-0.17, 2.02, 37.95], [-5.86, 4.26, 37.6], [-3.35, 2.49, 37.56], [-4.08, 6.84, 36.94], [-1.57, 5.05, 36.97], [1.61, 4.6, 36.58], [-3.72, 4.64, 35.98], [0.04, 6.19, 35.84], [-3.52, 8.77, 35.84], [0.24, 2.6, 35.7], [-1.53, 7.79, 35.1], [-6.53, 5.55, 34.75], [-1.91, 2.18, 34.72], [-4.75, 8.13, 34.08], [-0.13, 4.76, 34.11], [-3.31, 5.21, 33.73], [2.02, 5.17, 33.13], [-1.74, 3.62, 32.99], [-5.31, 6.19, 32.99], [-1.94, 7.22, 32.85], [-0.17, 2.02, 32.25], [-5.86, 4.26, 31.9], [-3.35, 2.49, 31.86], [-4.04, 6.81, 31.25], [-1.48, 4.96, 31.2], [1.6, 4.67, 30.9], [-3.68, 4.54, 30.29], [0.12, 6.18, 30.15], [-3.62, 8.78, 30.13], [0.09, 2.6, 29.99], [-1.57, 7.77, 29.6], [-6.71, 5.34, 28.7], [-2.09, 2.57, 29.16], [1.96, 2.9, 28.66], [-0.22, 4.96, 28.18], [-3.38, 5.18, 27.92], [1.93, 4.91, 27.01], [-1.83, 3.6, 27.2], [-5.28, 6.34, 27.27], [-1.78, 7.04, 27.46], [-0.15, 2.11, 26.65], [-3.71, 7.9, 26.53], [0.26, 7.29, 26.54]], "largest_force_eV_per_A": 0.056}, "notes_on_the_results": {"warnings": ["In the slab of LaYO₃, the elements' potentials have shifted from the bulk's by amounts that differ by 0.34 eV, and their mean places its edges.", "The joined cell has rearranged, moving an atom of O in LaYO₃ by 2.1 Å, and another search could end elsewhere."]}, "run_times": ["structure search with the learned potential PET-MAD and D3 (169 atoms): 524 s on 16 vCPUs (AMD EPYC).", "r²SCAN+rVV10 potentials and edges of a bulk crystal in our DFT code, 2 runs (6 to 20 atoms): 4 to 8 s each on 16 vCPUs (AMD EPYC).", "HSE06 band edges of a bulk crystal in our DFT code (6 atoms): 7 s on 16 vCPUs (AMD EPYC).", "HSE06 band edges of a bulk crystal in our DFT code (20 atoms): 29 s on 60 vCPUs (AMD EPYC).", "r²SCAN+rVV10 relaxation of a slab in our DFT code, 3 runs (70 to 169 atoms): 101 to 633 s each on 16 vCPUs (AMD EPYC, Intel Xeon).", "r²SCAN+rVV10 single point of a slab in our DFT code, 3 runs (70 to 169 atoms): 96 to 371 s each on 16 vCPUs (AMD EPYC, Intel Xeon)."]}